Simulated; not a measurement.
{"what": "One O atom of 5 eV hits amorphous SiO₂ with 1.4 free OH per nm², along the normal, as an ion from a plasma would", "aimed_at": "point 1 of an evenly scattered sequence", "series": "Other records change one of the energy, the projectile, the angle, the aim and the surface.", "method": "Born–Oppenheimer dynamics on r²SCAN forces from plane-wave PAW DFT in VASP, at a cutoff of 400 eV, with the PAW files O_GW_new, Si_GW and H_GW, the Γ point, Gaussian smearing of 0.08 eV and no dipole correction. Our script moved the atoms by velocity Verlet, with a varying time step. The slab was relaxed in r²SCAN, to forces of 0.12 eV/Å, and starts at rest, with no thermal or zero-point motion. The O arrives as a neutral atom with 5 eV far from the surface, and stands for an ion that has been neutralised on its way in. It starts spin-polarised, and the total spin is free to change. A lower spin is tried as it nears an atom, and is taken once it's the lower state, with the difference going into the projectile's motion. The atoms at the slab's back are on weak springs, with friction and a mass of at least 16 daltons, so that they take up the shock as a deep solid would. Atoms over 6.8 Å to the side of the first contact have a weaker friction, which takes up what would have spread sideways, unless the projectile has touched them or they're off their sites. Spin-polarised states are tried as atoms come loose. They're also tried every 70 steps while a bond is broken. If a trial's state is lower, and the atom or group that gains the moment is loose, that gets the difference back as motion, having been pulled back by too high a state. Otherwise the difference is lost. Whatever comes clear of the slab is taken out of the cell, and its energy is corrected for the rest of its way by calculating it and the slab apart. The run ends 60 fs after the last atom had 1 eV or was on its way out, or at a limit of time or steps. It goes on for up to 510 fs after the hardest collision while a halogen, or a projectile heavier than He, is driven in and most of the energy is potential, since it may then rebound. If a bond has changed, an atom other than H is over 2 Å from its place, or the slab has gained or lost an atom, it's then relaxed with its back held, which is a sudden quench.", "surface": "The slab was cut from a glass that the learned potential PET-MAD-S 1.6 quenched from the melt, and that r²SCAN+rVV10 relaxed to zero stress. Its lower part is held, and the cut bonds there are capped with H or OH. That potential chose which silanols to condense, and annealed the top, and r²SCAN+rVV10 then chose among several forms. This is one patch of 1.5 nm² of one glass, whose sites differ from each other and from other patches'. It has strained small rings, and hollows about 5 Å deep. Its two silanols are a vicinal pair, with no hydrogen bond. One top Si is strongly flattened, and may be unusually reactive. For this impact it was repeated sideways, to 2 times the area. The cell is Si₅₈O₁₁₆H₁₆, over 290 Å², and 10.0 Å thick. Here only 38 atoms count as its back, and the rest are free.", "known_errors": "This is one trajectory, and no yield or mean. The first collision changes smoothly with the aim and the energy, but what leaves and what damage stays can change wholly with a shift of a few tenths of an Å, as a real surface's vibrations would bring. The surface is undamaged, where one under a plasma is soon disordered. The electrons stay in their ground state, so an ion's neutralisation energy and any heating of the electrons are left out. Along the part of its path that lies no more than 1 Å outside the slab, Lindhard and Scharff's formula puts the projectile's loss to them at 0.3 eV (7% of its energy), which is only a rough guide for so slow an atom, and ignores the slab's gap, which should lessen it. A real atom needs spin–orbit coupling to change its total spin, and so may well keep it through a collision in which this one loses it. The usual cells' sizes and frictions were tested with the learned potential NEP89 and a ZBL repulsion, on 780 impacts of Ar at 25 to 75 eV on 13 surfaces, against cells of about 800 to 1,500 atoms, which for the amorphous ones were wider but no deeper. The projectile's fate was the same in 97%, and the energy that it kept differed by a mean 0.4% of the impact's. Where either cell lost an atom off its top, both lost as many in about 70%. The counts of broken bonds differed by 28% of their mean. This sort of impact hasn't been checked against measurements.", "doubts": ["Some of these results are doubtful; see the notes after them."], "depths": "Depths count down from the host's top, which is the highest atom of its own elements in the slab at rest, outside any loose molecule, and are negative above that. Bonds are judged by distance.", "first_atoms_near_the_line_of_flight_in_r²SCAN": [{"atom": "O", "depth_Å": 0.64, "off_the_line_by_Å": 0.34, "bonded_to": "2 Si", "its_shortest_bond_Å": 1.64, "Bader_charge_e": -1.59}, {"atom": "Si", "depth_Å": 1.21, "off_the_line_by_Å": 1.46, "bonded_to": "4 O", "its_shortest_bond_Å": 1.63, "Bader_charge_e": 3.21}, {"atom": "Si", "depth_Å": 1.16, "off_the_line_by_Å": 1.74, "bonded_to": "4 O", "its_shortest_bond_Å": 1.62, "Bader_charge_e": 3.22}, {"atom": "O", "depth_Å": 2.79, "off_the_line_by_Å": 1.17, "bonded_to": "2 Si", "its_shortest_bond_Å": 1.6, "Bader_charge_e": -1.62}], "the_hardest_collision": {"about": "The step with the greatest force on the projectile, before anything had left. Its potential energy counts from the slab at rest and the projectile far away, and is a single point in each method on r²SCAN's structures.", "fs": 28.1, "depth_Å": -0.36, "nearest_atom": "O", "distance_Å": 1.24, "r²SCAN_force_eV_per_Å": 14.3, "the_projectile's_kinetic_energy_eV": 1.84, "potential_energy_eV": {"r²SCAN": 1.83, "r²SCAN+rVV10": 1.77, "PBEsol": 1.0, "RPBE": 2.01}, "the_methods'_spread": "1.01 eV, which is 20% of the impact's energy"}, "afterwards": {"about": "The slab was relaxed in r²SCAN to forces of 0.06 eV/Å, which can leave a few tenths of an eV of strain. The lasting energy is that of this slab over the untouched slab's and the free projectile's. The other methods' are single points on r²SCAN's structures.", "lasting_energy_eV (negative is downhill)": {"r²SCAN": -2.33, "r²SCAN+rVV10": -2.4, "PBEsol": -2.89, "RPBE": -2.11}, "methods_on_its_sign": "they agree", "starting_places_with_no_like_atom_within_1_Å": "1 H", "the_projectile's_place": "-0.23 -0.30 -0.19", "the_furthest_moves_of_over_1_Å": ["H from -0.20 3.49 -0.50 to -1.29 2.45 -0.53"]}, "starting_structure": {"about": "36 atoms at and beneath the first contact, relaxed in r²SCAN. All places are in Cartesian Å, with x and y from the aim, and z from the host's top. The line of flight crosses x = y = 0 at z = 2.08.", "cell": [[11.864, 12.041, 0.0], [-12.232, 12.041, 0.0], [0.0, 0.0, 24.0]], "r²SCAN_gap_on_these_k-points_eV": 5.86, "atoms": ["H 4.17 0.26 0.15", "O 4.64 1.09 0.00", "O -0.26 2.53 -0.36", "H -0.20 3.49 -0.50", "O 0.34 0.05 -0.64", "O 1.33 -2.35 -0.69", "O 2.31 2.00 -0.81", "Si 3.93 2.18 -0.97", "O -1.27 -2.51 -0.99", "O -2.42 -5.01 -1.08", "Si 0.76 1.56 -1.16", "Si 0.03 -1.46 -1.21", "O 2.95 -4.78 -1.60", "O 0.35 -4.40 -1.65", "Si 1.81 -3.58 -1.69", "Si -1.27 -4.01 -1.71", "O 4.24 1.94 -2.58", "O 2.66 -2.59 -2.70", "O -0.20 -1.15 -2.79", "O 0.59 1.72 -2.79", "O -1.62 -4.15 -3.35", "O -1.20 3.53 -3.41", "Si 0.19 2.83 -3.90", "Si -2.58 4.18 -3.97", "O 1.39 3.92 -3.98", "Si 2.94 -1.91 -4.14", "O 4.29 -1.02 -4.16", "O 0.57 -3.23 -4.20", "Si 0.23 -1.64 -4.25", "Si -0.39 -4.51 -4.36", "O -3.61 2.99 -4.38", "O 1.67 -0.95 -4.55", "O -0.95 -1.48 -5.32", "O -0.01 2.28 -5.41", "O -3.10 -0.32 -6.02", "Si -2.17 -1.59 -6.37"]}, "notes_on_the_results": {"doubts": ["The total energy rose by up to 0.48 eV (10% of the impact's energy)."]}, "run_times": ["r²SCAN relaxation in VASP, 2 runs (190 atoms): 3,736 to 6,048 s each on 32 vCPUs (Intel Xeon).", "single points of a free atom or molecule in VASP, in several spin states (r²SCAN) (1 atoms): 85 s on 16 vCPUs (AMD EPYC).", "a leg of a r²SCAN trajectory in VASP, 4 runs (191 atoms): 4,821 to 7,350 s each on 32 vCPUs (AMD EPYC, Intel Xeon).", "single points in VASP (r²SCAN, r²SCAN+rVV10, PBEsol, RPBE), 3 runs (190 to 191 atoms): 674 to 781 s each on 32 vCPUs (AMD EPYC, Intel Xeon).", "single points of a free atom or molecule in VASP, in several spin states (r²SCAN, r²SCAN+rVV10, PBEsol, RPBE) (1 atoms): 234 s on 16 vCPUs (AMD EPYC).", "r²SCAN relaxation in VASP, after an impact (191 atoms): 2,816 s on 32 vCPUs (Intel Xeon).", "r²SCAN single point in VASP, with Bader's charges by critic2 (190 atoms): 335 s on 32 vCPUs (AMD EPYC)."]}